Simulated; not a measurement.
{"formula": "FrYMnTe3", "space_group": "Cmcm", "property": "relaxed structure and formation energy", "method": {"name": "r²SCAN+rVV10", "program": "dft", "known_error": "On compounds with a large volume per atom in our tests, it missed measured formation enthalpies by 0.06 eV per atom and volumes by 1.7% on average."}, "notes": ["DFT took every step of the relaxation. No distortion of lower symmetry was looked for, except any that an order of spins or orbitals brings, so the crystal may be unstable against one.", "The values with spin–orbit coupling rest on a further run, with no atom moved and the spins started along c. All the others leave it out.", "The hull is built from a list of measured and predicted phases of these elements, in the same method. Most of those were relaxed by a learned potential and then loosely by DFT, which in a few left the potential's cell as it was.", "A label such as Te1 counts that element's sites, in the structure's order.", "Our list of phases has no other structure of this formula, so none was compared.", "Nearly all the compounds of Fr from which the hull is built are copies of like elements' compounds, so a missing competing phase is likelier than usual.", "Francium has no stable isotope, so this crystal is radioactive.", "Its gap is called direct or indirect in the zone of the magnetic cell, which is twice as large as the crystal's primitive cell and folds its bands.", "Without a U, the gap in r²SCAN+rVV10 of a compound with moments on an open d shell can be several times too narrow.", "With spin–orbit coupling a gap in r²SCAN+rVV10 is usually too narrow, so it needn't be nearer the real one than the gap without.", "r²SCAN+rVV10 can choose the wrong magnetic order, or give one to a crystal that really has none."], "caution": "Some of these results are doubtful; see the notes after them.", "structure": {"cell": {"a": 4.432, "b": 17.061, "c": 11.729}, "sites": [["Fr", "4c", 0, 0.257, 0.25], ["Y", "4a", 0, 0, 0], ["Mn", "4c", 0, 0.5399, 0.25], ["Te", "4c", 0, 0.9438, 0.25], ["Te", "8f", 0, 0.3787, 0.5533]], "relaxed_in": "r²SCAN+rVV10", "before_relaxation": {"source": "a guess, made by putting other elements into a structure that a learned potential had relaxed, and scaling its cell", "space_group": "Cmcm", "cell": {"a": 4.518, "b": 17.294, "c": 11.887}, "sites": [["Fr", "4c", 0, 0.2542, 0.25], ["Y", "4a", 0, 0, 0], ["Mn", "4c", 0, 0.5362, 0.25], ["Te", "4c", 0, 0.941, 0.25], ["Te", "8f", 0, 0.3808, 0.5569]]}}, "values": {"formation_energy_eV_per_atom": -1.317, "energy_above_hull_meV_per_atom": 0, "band_gap_eV": 1.76, "gap_is_direct": false, "least_direct_gap_eV": 1.77, "density_g_per_cm3": 5.61, "volume_Å3_per_atom": 36.95, "magnetic_order": "antiferromagnetic", "kind_of_order_is_decided_in_this_method": true, "net_moment_μB_per_formula_unit": 0.0, "formation_energy_with_spin_orbit_eV_per_atom": -1.311, "band_gap_with_spin_orbit_eV": 1.57, "dimensions_of_bonding": 3, "is_polar": false, "nearest_neighbours_Å": {"Mn–Te": 2.69, "Y–Te": 3.09, "Fr–Te": 3.88}, "neighbours": {"Fr": "8 Te (2 at 3.88, 4 at 3.95 and 2 at 4.12 Å)", "Y": "6 Te (2 at 3.09 and 4 at 3.10 Å) [YTe₆ octahedron]", "Mn": "4 Te (2 at 2.69 and 2 at 2.76 Å) [MnTe₄ tetrahedron, angles 107 to 118°]", "Te1": "2 Mn at 2.76 Å (107° apart), 2 Y at 3.09 Å and 2 Fr at 3.88 Å", "Te2": "1 Mn at 2.69 Å, 2 Y at 3.10 Å and 3 Fr (2 at 3.95 and 1 at 4.12 Å)"}, "shortest_distances_of_other_pairs_Å": {"Y–Mn": 3.74}, "lowest_mixture_of_other_formulas": [{"formula": "Fr2Mn3Te4", "space_group": "Ibam", "share_of_atoms": 0.5, "formation_energy_eV_per_atom": -0.925, "structure_is_by_analogy": true}, {"formula": "FrY3Te5", "space_group": "Pnma", "share_of_atoms": 0.5, "formation_energy_eV_per_atom": -1.68, "structure_is_by_analogy": true}], "energy_above_that_mixture_meV_per_atom": -15}, "notes_on_the_results": {"notes": ["Through its 6 Te, Y shares edges with 2 Y and 4 Mn, and corners with 2 Y (Y–Te–Y 144°). Through its 4 Te, Mn shares edges with 4 Y, and corners with 2 Mn (Mn–Te–Mn 107°). That count leaves out Fr.", "The formation energy is relative to bcc Fr (a calculated form, as the solid has never been made), hcp Y (ferromagnetic in r²SCAN+rVV10, unlike the real metal; the moments lower that metal by about 40 meV per Y atom), antiferromagnetic δ-Mn (lower in r²SCAN+rVV10 than its usual form) and trigonal Te.", "Its band edges weren't searched for again with spin–orbit coupling, so its gap with that may be too wide."]}, "run_times": {"relaxation_and_ground_state": ["r²SCAN+rVV10 single point, 3 runs (12 atoms, spin-polarised): from 97 s (40 k-points, light settings) to 1.9 min (24 k-points) on 4 vCPUs (Intel Xeon), summing to 5.2 min.", "r²SCAN+rVV10 single point, 10 runs (spin-polarised): from 23 s (12 atoms, 60 k-points, light settings) to 3.6 min (24 atoms, 30 k-points, light settings) on 16 vCPUs (Intel Xeon), summing to 14 min.", "r²SCAN+rVV10 relaxation, 4 runs (spin-polarised): from 85 s (12 atoms, 120 k-points, 2 steps) to 4.7 min (24 atoms, 12 k-points, 6 steps) on 16 vCPUs (Intel Xeon), summing to 14 min.", "r²SCAN+rVV10 single point with band energies, 6 runs (24 atoms, spin-polarised): from 84 s (8 k-points, bands at 12 k-points) to 4.1 min (48 k-points, bands at 55 k-points) on 16 vCPUs (Intel Xeon), summing to 15 min.", "r²SCAN+rVV10+SOC single point with band energies (24 atoms, 8 k-points, bands at 12 k-points): 13 min on 16 vCPUs (Intel Xeon).", "Together these used 15 vCPU-hours."]}}